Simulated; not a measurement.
{"series": "Wet etching of SiF₃–N(SiH₃)₂ by HF", "what_changes": "the number of explicit waters", "about": "These values are gathered from the members' own records, and the series may have further members that aren't given here. A pair of members is compared in the methods that have both. The methods disagree on it if two put it in opposite orders, each by more than any stated margin, and it's otherwise too close to tell if one is within that margin. Signs are counted likewise. A percentage is null where the mean size is within the margin. Agreement between methods doesn't show that they're right.", "quantities": [{"quantity": "the free-energy barrier at 25 °C, in kJ/mol, as the largest rise from the separate reactants, their complex or an intermediate", "methods_and_checks": ["Each cluster is a free molecule, whose name gives the bond that breaks after a dash, or as atoms 1 and 2 of its SMILES, and one step's rate isn't a film's etch rate. The functionals' values are def2-TZVPD single points by PySCF 2.15.1, in SMD water unless another continuum is named, on B3LYP-D4's structures, which a learned potential proposed, and with B3LYP-D4's vibrations. Any CCSD(T) is Psi4 1.11's DLPNO, with MP2's correction to the basis limit and ωB97M-V's solvation. The separate reactants are the cluster alone, and the etchant with its waters, each at 1 mol/L but for water, which is pure. Every method's barrier is along the path whose top is the lowest found by ωB97M-V, though it may start from a minimum beside that path, and every method's highest free energy is on that same path, which needn't be the lowest by the other methods. These calculations missed their check against measurements. ωB97M-V's barriers are 13 kJ/mol (17%) off on average for molecules in water, and order 49 of 53 clearly different pairs rightly, but its differences are about as far off as the measured ones are large. Against films' etch rates it's 27 kJ/mol (30%) off for Si, Ge and their compounds, and 44 (54%) too low for metals' oxides. It orders only 24 of 35 clear pairs of films rightly, and wrongly makes nitride faster than silica in dilute HF, and Ge slower than Si in H₂O₂."], "members": [{"member": "no further water molecules", "note": "Associative.", "ωB97M-V": 96.1, "PBE0-D3(BJ)": 93.2, "r²SCAN-D4": 85.1, "LC-ωPBE-D3(BJ)": 94.1, "CCSD(T)": 107.8, "ωB97M-V in C-PCM": 99.4}, {"member": "1 further water molecule", "note": "Associative.", "ωB97M-V": 59.8, "PBE0-D3(BJ)": 66.8, "r²SCAN-D4": 56.2, "LC-ωPBE-D3(BJ)": 63.5, "CCSD(T)": 71.7, "ωB97M-V in C-PCM": 78.7}, {"member": "2 further water molecules", "note": "Associative.", "ωB97M-V": 32.2, "PBE0-D3(BJ)": 36.2, "r²SCAN-D4": 26.1, "LC-ωPBE-D3(BJ)": 35.1, "CCSD(T)": 45.3, "ωB97M-V in C-PCM": 42.7}, {"member": "3 further water molecules", "note": "Associative.", "ωB97M-V": 34.0, "PBE0-D3(BJ)": 37.6, "r²SCAN-D4": 30.6, "LC-ωPBE-D3(BJ)": 35.6, "CCSD(T)": 46.1, "ωB97M-V in C-PCM": 44.6}, {"member": "4 further water molecules", "note": "Associative. Its record lists a doubt.", "ωB97M-V": 33.9, "PBE0-D3(BJ)": 37.1, "r²SCAN-D4": 32.4, "LC-ωPBE-D3(BJ)": 36.0, "ωB97M-V in C-PCM": 42.5}, {"member": "6 further water molecules", "note": "Associative.", "ωB97M-V": 31.5, "PBE0-D3(BJ)": 36.0, "r²SCAN-D4": 32.4, "LC-ωPBE-D3(BJ)": 33.8, "ωB97M-V in C-PCM": 36.0}], "agreement": {"margin": 4.0, "all methods": {"on_each_member's_sign": {"agree": 6, "disagree": 0}, "on_each_pair's_order": {"agree": 9, "disagree": 1, "too_close_to_tell": 5}}, "PBE0-D3(BJ) against ωB97M-V": {"on_each_member's_sign": {"agree": 6, "disagree": 0}, "on_each_pair's_order": {"agree": 9, "disagree": 0, "too_close_to_tell": 6}, "mean_difference": 3.23, "mean_absolute_difference_as_percent_of_the_mean_size": 8.8, "mean_absolute_difference_in_changes_between_members_as_percent_of_their_mean_size": 13.3}, "r²SCAN-D4 against ωB97M-V": {"on_each_member's_sign": {"agree": 6, "disagree": 0}, "on_each_pair's_order": {"agree": 9, "disagree": 0, "too_close_to_tell": 6}, "mean_difference": -4.12, "mean_absolute_difference_as_percent_of_the_mean_size": 9.2, "mean_absolute_difference_in_changes_between_members_as_percent_of_their_mean_size": 18.1}, "LC-ωPBE-D3(BJ) against ωB97M-V": {"on_each_member's_sign": {"agree": 6, "disagree": 0}, "on_each_pair's_order": {"agree": 9, "disagree": 0, "too_close_to_tell": 6}, "mean_difference": 1.77, "mean_absolute_difference_as_percent_of_the_mean_size": 5.1, "mean_absolute_difference_in_changes_between_members_as_percent_of_their_mean_size": 8.0}, "ωB97M-V in C-PCM against ωB97M-V": {"on_each_member's_sign": {"agree": 6, "disagree": 0}, "on_each_pair's_order": {"agree": 9, "disagree": 0, "too_close_to_tell": 6}, "mean_difference": 9.4, "mean_absolute_difference_as_percent_of_the_mean_size": 19.6, "mean_absolute_difference_in_changes_between_members_as_percent_of_their_mean_size": 24.2}, "CCSD(T) against ωB97M-V": {"on_each_member's_sign": {"agree": 4, "disagree": 0}, "on_each_pair's_order": {"agree": 5, "disagree": 0, "too_close_to_tell": 1}, "mean_difference": 12.2, "mean_absolute_difference_as_percent_of_the_mean_size": 22.0, "mean_absolute_difference_in_changes_between_members_as_percent_of_their_mean_size": 2.0}}}, {"quantity": "the path's highest free energy above the separate reactants at 25 °C, in kJ/mol", "methods_and_checks": ["Each cluster is a free molecule, whose name gives the bond that breaks after a dash, or as atoms 1 and 2 of its SMILES, and one step's rate isn't a film's etch rate. The functionals' values are def2-TZVPD single points by PySCF 2.15.1, in SMD water unless another continuum is named, on B3LYP-D4's structures, which a learned potential proposed, and with B3LYP-D4's vibrations. Any CCSD(T) is Psi4 1.11's DLPNO, with MP2's correction to the basis limit and ωB97M-V's solvation. The separate reactants are the cluster alone, and the etchant with its waters, each at 1 mol/L but for water, which is pure. Every method's barrier is along the path whose top is the lowest found by ωB97M-V, though it may start from a minimum beside that path, and every method's highest free energy is on that same path, which needn't be the lowest by the other methods. These calculations missed their check against measurements. ωB97M-V's barriers are 13 kJ/mol (17%) off on average for molecules in water, and order 49 of 53 clearly different pairs rightly, but its differences are about as far off as the measured ones are large. Against films' etch rates it's 27 kJ/mol (30%) off for Si, Ge and their compounds, and 44 (54%) too low for metals' oxides. It orders only 24 of 35 clear pairs of films rightly, and wrongly makes nitride faster than silica in dilute HF, and Ge slower than Si in H₂O₂."], "members": [{"member": "no further water molecules", "ωB97M-V": 96.1, "PBE0-D3(BJ)": 93.2, "r²SCAN-D4": 85.1, "LC-ωPBE-D3(BJ)": 94.1, "CCSD(T)": 107.8, "ωB97M-V in C-PCM": 99.4}, {"member": "1 further water molecule", "ωB97M-V": 59.8, "PBE0-D3(BJ)": 66.8, "r²SCAN-D4": 56.2, "LC-ωPBE-D3(BJ)": 63.5, "CCSD(T)": 71.7, "ωB97M-V in C-PCM": 78.7}, {"member": "2 further water molecules", "ωB97M-V": 32.2, "PBE0-D3(BJ)": 36.2, "r²SCAN-D4": 26.1, "LC-ωPBE-D3(BJ)": 35.1, "CCSD(T)": 45.3, "ωB97M-V in C-PCM": 42.7}, {"member": "3 further water molecules", "ωB97M-V": 34.0, "PBE0-D3(BJ)": 37.6, "r²SCAN-D4": 30.6, "LC-ωPBE-D3(BJ)": 35.6, "CCSD(T)": 46.1, "ωB97M-V in C-PCM": 44.6}, {"member": "4 further water molecules", "ωB97M-V": 33.9, "PBE0-D3(BJ)": 37.1, "r²SCAN-D4": 32.4, "LC-ωPBE-D3(BJ)": 36.0, "ωB97M-V in C-PCM": 42.5}, {"member": "6 further water molecules", "ωB97M-V": 28.7, "PBE0-D3(BJ)": 33.4, "r²SCAN-D4": 26.1, "LC-ωPBE-D3(BJ)": 32.6, "ωB97M-V in C-PCM": 36.0}], "agreement": {"margin": 4.0, "all methods": {"on_each_member's_sign": {"agree": 6, "disagree": 0}, "on_each_pair's_order": {"agree": 9, "disagree": 0, "too_close_to_tell": 6}}, "PBE0-D3(BJ) against ωB97M-V": {"on_each_member's_sign": {"agree": 6, "disagree": 0}, "on_each_pair's_order": {"agree": 10, "disagree": 0, "too_close_to_tell": 5}, "mean_difference": 3.27, "mean_absolute_difference_as_percent_of_the_mean_size": 8.9, "mean_absolute_difference_in_changes_between_members_as_percent_of_their_mean_size": 13.0}, "r²SCAN-D4 against ωB97M-V": {"on_each_member's_sign": {"agree": 6, "disagree": 0}, "on_each_pair's_order": {"agree": 11, "disagree": 0, "too_close_to_tell": 4}, "mean_difference": -4.7, "mean_absolute_difference_as_percent_of_the_mean_size": 9.9, "mean_absolute_difference_in_changes_between_members_as_percent_of_their_mean_size": 13.9}, "LC-ωPBE-D3(BJ) against ωB97M-V": {"on_each_member's_sign": {"agree": 6, "disagree": 0}, "on_each_pair's_order": {"agree": 9, "disagree": 0, "too_close_to_tell": 6}, "mean_difference": 2.03, "mean_absolute_difference_as_percent_of_the_mean_size": 5.7, "mean_absolute_difference_in_changes_between_members_as_percent_of_their_mean_size": 8.7}, "ωB97M-V in C-PCM against ωB97M-V": {"on_each_member's_sign": {"agree": 6, "disagree": 0}, "on_each_pair's_order": {"agree": 11, "disagree": 0, "too_close_to_tell": 4}, "mean_difference": 9.87, "mean_absolute_difference_as_percent_of_the_mean_size": 20.8, "mean_absolute_difference_in_changes_between_members_as_percent_of_their_mean_size": 21.4}, "CCSD(T) against ωB97M-V": {"on_each_member's_sign": {"agree": 4, "disagree": 0}, "on_each_pair's_order": {"agree": 5, "disagree": 0, "too_close_to_tell": 1}, "mean_difference": 12.2, "mean_absolute_difference_as_percent_of_the_mean_size": 22.0, "mean_absolute_difference_in_changes_between_members_as_percent_of_their_mean_size": 2.0}}}]}